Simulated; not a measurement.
{"series": "Thermal ALD from RuCp2 and O2", "what_changes": "the film or its face", "about": "These values are gathered from the members' own records, and the series may have further members that aren't given here. A pair of members is compared in the methods that have both. The methods disagree on it if two put it in opposite orders, each by more than any stated margin, and it's otherwise too close to tell if one is within that margin. Signs are counted likewise. A percentage is null where the mean size is within the margin. Agreement between methods doesn't show that they're right.", "quantities": [{"quantity": "the lowest temperature at which the film grows, limited or not, in K", "methods_and_checks": ["Our own mean-field simulations of thermal ALD on one face of the film, every 25 °C from 50 to 650 °C, with rate constants from plane-wave DFT: rev-vdW-DF2's structures and vibrations, and each functional's single points. Doses are 10 Pa of the precursor for 2 s and 100 Pa of each co-reactant for 10 s. optB88-vdW is close kin to rev-vdW-DF2, and RPBE has no dispersion, which can give a molecule a false barrier to landing. The model has only the film's own surface and buries free carbon only where a quantity says so, so it can miss the decomposition that ends a real window. It assumes that by-products never return, so that an uphill cycle can run, that a dose of Si or B limits itself, and that just one layer of a compound film can react in a cycle, and mixes freely. It also assumes that H and a co-reactant's own species don't crowd the precursor's, though in DFT's layers they do. Many windows rest on that, so a note gives rev-vdW-DF2's value with shared crowding where it differs. Each cycle has its own list of steps, whose choice can change a carbon-bearing precursor's growth hundreds of times, and decide whether there is any. A full layer can jam, since a step's products need their whole size in it, which can give a false lack of growth. Growth can be very sensitive to those sizes: making one residue 7% smaller cut one cycle's a hundredfold, and giving fragments that differ only in H their own sizes, in place of one, moved some onsets by over 200 K, in several functionals alike. Growth counts as the film's where it's near its composition, the precursor doesn't go on depositing with its residues, and no one foreign solid stays favoured, with over one atom a nm² of its foreign elements on the face, through all the doses (in unlimited growth, the precursor's) of the last cycle, or of most of the last ones where they swing. One usually is after some dose, so a real film may be impure. Growth doesn't count as self-limited where a longer dose of the precursor, or of a co-reactant with Al or Zn, was found to raise the deposit steeply, to several layers. All four functionals put every checked deposition from a halide, a carbonyl or RuO4 too far uphill, by about half of its enthalpy's mean size, so a lack of growth, or etching, may be false even where they agree. This model missed our pass mark against published processes (70% of each outcome right, and temperatures within 50 K, better than guessing their median and 75% in order). So did an earlier version, whose cases guided its changes. It ran at its own doses, on flat faces, and is fitted to no case, but wasn't built blind to any. Growth counted, self-limited or not, at any temperature that the paper tried, unless one foreign solid stayed favoured. The figures are rev-vdW-DF2's. Its new cases are too few for a pass. Of 6 processes that grew the metal, it grew it in 3, but all of those are just old cases with one more dose. In 6 that grew an oxide or a nitride, it grew no metal, but nothing else either. For 7 precursors, its temperatures of decomposition were a mean 219 K from the published ones (42% of the absolute temperature; +162 K with its sign), or 120 K (23%; +40 K) if their carbon can become graphite, against 85 K for guessing their median. Many of the published ones are only upper bounds, and one is disputed. On the old cases, which are no test of the changes, it grew the metal in 19 of the 24 that did (RPBE in 4, and rev-vdW-DF2 in 2 if every adsorbate crowds every other), and wrongly in 3 of the 11 that didn't. It was off by 78 K (16%; +58 K) in 18 lowest reported temperatures of growth, against 47 K for guessing, and by 267 K (50%; +255 K) in 8 of decomposition, or 126 K (24%; +37 K) with graphite, against 86 K. Temperatures outside 50 to 650 °C count as those ends, and without graphite 9 of the 15 precursors didn't decompose below 650 °C. Most of the processes that grew the metal burn the ligands of Ru, Rh or Ir, and none confirms the model's growth from a chloride, or of a silicide or an aluminide. The model also missed our pass mark on published processes for Co, Cu, Ni, Pt, W and four nitrides, with no silicide or aluminide among them. They were listed beforehand, but the model was then changed after runs on closely related cycles, and a few weren't calculated. In rev-vdW-DF2 it grew the metal in 13 of 15 that did (7 if every adsorbate crowds every other, and 4 in RPBE), though two of those were only a Cu precursor's own decomposition. The count stayed at 13 until more of nitrogen's steps were added, which made it 14, but that came after these results had been seen, so the gain is no test. It grew the metal in just 2 of 12 more that had been set aside as poorer tests. It grew a conducting nitride in 2 of 10 that did, and only from 450 °C. Of 28 that gave an oxide, another nitride or nothing, it wrongly grew the conductor in 11 (4 with that crowding), and nothing in 14. With O₂ or O₃ as the only co-reactant, all 12 processes of Co, Cu, Ni and W really gave oxides, but it gave the metal in 7. It was off by a mean 122 K (23% of the absolute temperature; +89 K with its sign) in 11 lowest reported temperatures of growth, most of all on the nitrides, against 79 K for guessing their median. In 11 temperatures of decomposition, many only bounds and none on Cu or Ni, it was off by 264 K (51%; +264 K), or 135 K (26%; +84 K) with graphite, against 66 K. Those figures count as 650 °C the 2 that didn't grow below that, and the 7 that didn't decompose (1 with graphite)."], "members": [{"member": "Ru(0001)", "note": "None up to 923 K in RPBE. With shared crowding, none. The cycles already deposit from 548 K in rev-vdW-DF2 (solid RuO2), 548 K in r²SCAN+rVV10 (solid RuO2) and 498 K in optB88-vdW (solid RuO2), and only the favouring of that solid keeps this from counting. How much of it would form wasn't calculated. At 375 °C rev-vdW-DF2 favours solid C after RuCp2, by 0.77 eV an atom; and RuO2 after O2, by 0.61 eV an atom. The model keeps such atoms on top, for another dose to remove, so a real film may be less pure, or that solid. The precursor's carbon has no sink in the model's main runs, so any that stays shuts the face, and limits the growth by assumption. A lack of deposition by the precursor alone, or a window's upper end, is therefore no sign that it's stable. In the other limit, if its carbon can also become graphite with no barrier, which may be too easy, the precursor alone first goes on depositing at 375 °C in rev-vdW-DF2. Only bare C atoms and chains become graphite, so any other fragments can jam the face, and delay that by over 100 K. RuO2 leaves as fast as its vapour pressure in the model allows at 500 °C in RPBE. That rate is an upper bound, and the pressure can be several powers of ten off, so any etching, onset or end of growth there is unsure. At 225 °C in optB88-vdW the cycles don't settle, but swing, and their mean is given. Such swings need the model's uniform layer, and may not be real. Up to 400 °C the film is etched as RuO4 in only some functionals (350 to 400 °C in RPBE), so that may be their error.", "rev-vdW-DF2": 598.0, "r²SCAN+rVV10": 623.0, "optB88-vdW": 648.0}, {"member": "Ru(10-11)", "note": "None up to 923 K in RPBE. With shared crowding, none. The cycles already deposit from 448 K in rev-vdW-DF2 (solid RuO2) and 473 K in r²SCAN+rVV10 (solid RuO2), and only the favouring of that solid keeps this from counting. How much of it would form wasn't calculated. At 325 °C rev-vdW-DF2 favours solid C after RuCp2, by 0.74 eV an atom; and RuO2 after O2, by 0.66 eV an atom. The model keeps such atoms on top, for another dose to remove, so a real film may be less pure, or that solid. The precursor's carbon has no sink in the model's main runs, so any that stays shuts the face, and limits the growth by assumption. A lack of deposition by the precursor alone, or a window's upper end, is therefore no sign that it's stable. In the other limit, if its carbon can also become graphite with no barrier, which may be too easy, the precursor alone first goes on depositing at 325 °C in rev-vdW-DF2. Only bare C atoms and chains become graphite, so any other fragments can jam the face, and delay that by over 100 K. RuO3 leaves as fast as its vapour pressure in the model allows at 625 to 650 °C in r²SCAN+rVV10. That rate is an upper bound, and the pressure can be several powers of ten off, so any etching, onset or end of growth there is unsure. Up to 400 °C the film is etched as RuO4 in only some functionals (325 to 400 °C in RPBE), so that may be their error. Near or below the simulated amounts of O*, DFT's layers rebuild the face or react, so their saturation is unsure, and a real face may go on reacting.", "rev-vdW-DF2": 473.0, "r²SCAN+rVV10": 498.0, "optB88-vdW": 473.0}, {"member": "Ru(10-15)", "note": "With shared crowding, none. At 300 °C rev-vdW-DF2 favours solid C after RuCp2, by 0.05 eV an atom; and RuO2 after O2, by 0.68 eV an atom. The model keeps such atoms on top, for another dose to remove, so a real film may be less pure, or that solid. In the model all sites are alike, and each fragment and top has the best place that was found, so on this face every site can act as the step's edge, and the terraces have no paths of their own. As the precursor lands, a ligand already lets go of much of its hold on the metal, so its binding includes that, and its first barriers aren't those of the whole molecule. Whether a search finds such a form is partly chance, and can make similar precursors' binding differ by over 2 eV. The precursor's carbon has no sink in the model's main runs, so any that stays shuts the face, and limits the growth by assumption. A lack of deposition by the precursor alone, or a window's upper end, is therefore no sign that it's stable. In the other limit, if its carbon can also become graphite with no barrier, which may be too easy, the precursor alone first goes on depositing at 300 °C in rev-vdW-DF2. Only bare C atoms and chains become graphite, so any other fragments can jam the face, and delay that by over 100 K. RuO2 or RuO3 leaves as fast as its vapour pressure in the model allows at 550 to 650 °C in rev-vdW-DF2; 600 to 650 °C in r²SCAN+rVV10; 525 to 650 °C in optB88-vdW; 400 to 575 °C in RPBE. That rate is an upper bound, and the pressure can be several powers of ten off, so any etching, onset or end of growth there is unsure. Up to 400 °C the film is etched as RuO4 in only some functionals (275 to 400 °C in RPBE), so that may be their error. Near or below the simulated amounts of O*, DFT's layers rebuild the face or react, so their saturation is unsure, and a real face may go on reacting.", "rev-vdW-DF2": 448.0, "r²SCAN+rVV10": 473.0, "optB88-vdW": 473.0, "RPBE": 473.0}], "agreement": {"margin": 25.0, "all methods but RPBE": {"on_each_member's_sign": {"agree": 3, "disagree": 0}, "on_each_pair's_order": {"agree": 2, "disagree": 0, "too_close_to_tell": 1}}, "all methods": {"on_each_member's_sign": {"agree": 3, "disagree": 0}, "on_each_pair's_order": {"agree": 2, "disagree": 0, "too_close_to_tell": 1}}, "r²SCAN+rVV10 against rev-vdW-DF2": {"on_each_member's_sign": {"agree": 3, "disagree": 0}, "on_each_pair's_order": {"agree": 2, "disagree": 0, "too_close_to_tell": 1}, "mean_difference": 25.0, "mean_absolute_difference_as_percent_of_the_mean_size": 4.9, "mean_absolute_difference_in_changes_between_members_as_percent_of_their_mean_size": 0.0}, "optB88-vdW against rev-vdW-DF2": {"on_each_member's_sign": {"agree": 3, "disagree": 0}, "on_each_pair's_order": {"agree": 2, "disagree": 0, "too_close_to_tell": 1}, "mean_difference": 25.0, "mean_absolute_difference_as_percent_of_the_mean_size": 4.9, "mean_absolute_difference_in_changes_between_members_as_percent_of_their_mean_size": 33.3}}}, {"quantity": "the lowest temperature at which one dose of the precursor by itself leaves a C atom a nm² in broken ligands, in K", "methods_and_checks": ["Our own mean-field simulations of thermal ALD on one face of the film, every 25 °C from 50 to 650 °C, with rate constants from plane-wave DFT: rev-vdW-DF2's structures and vibrations, and each functional's single points. Doses are 10 Pa of the precursor for 2 s and 100 Pa of each co-reactant for 10 s. optB88-vdW is close kin to rev-vdW-DF2, and RPBE has no dispersion, which can give a molecule a false barrier to landing. The model has only the film's own surface and buries free carbon only where a quantity says so, so it can miss the decomposition that ends a real window. It assumes that by-products never return, so that an uphill cycle can run, that a dose of Si or B limits itself, and that just one layer of a compound film can react in a cycle, and mixes freely. It also assumes that H and a co-reactant's own species don't crowd the precursor's, though in DFT's layers they do. Many windows rest on that, so a note gives rev-vdW-DF2's value with shared crowding where it differs. Each cycle has its own list of steps, whose choice can change a carbon-bearing precursor's growth hundreds of times, and decide whether there is any. A full layer can jam, since a step's products need their whole size in it, which can give a false lack of growth. Growth can be very sensitive to those sizes: making one residue 7% smaller cut one cycle's a hundredfold, and giving fragments that differ only in H their own sizes, in place of one, moved some onsets by over 200 K, in several functionals alike. Growth counts as the film's where it's near its composition, the precursor doesn't go on depositing with its residues, and no one foreign solid stays favoured, with over one atom a nm² of its foreign elements on the face, through all the doses (in unlimited growth, the precursor's) of the last cycle, or of most of the last ones where they swing. One usually is after some dose, so a real film may be impure. Growth doesn't count as self-limited where a longer dose of the precursor, or of a co-reactant with Al or Zn, was found to raise the deposit steeply, to several layers. All four functionals put every checked deposition from a halide, a carbonyl or RuO4 too far uphill, by about half of its enthalpy's mean size, so a lack of growth, or etching, may be false even where they agree. This model missed our pass mark against published processes (70% of each outcome right, and temperatures within 50 K, better than guessing their median and 75% in order). So did an earlier version, whose cases guided its changes. It ran at its own doses, on flat faces, and is fitted to no case, but wasn't built blind to any. Growth counted, self-limited or not, at any temperature that the paper tried, unless one foreign solid stayed favoured. The figures are rev-vdW-DF2's. Its new cases are too few for a pass. Of 6 processes that grew the metal, it grew it in 3, but all of those are just old cases with one more dose. In 6 that grew an oxide or a nitride, it grew no metal, but nothing else either. For 7 precursors, its temperatures of decomposition were a mean 219 K from the published ones (42% of the absolute temperature; +162 K with its sign), or 120 K (23%; +40 K) if their carbon can become graphite, against 85 K for guessing their median. Many of the published ones are only upper bounds, and one is disputed. On the old cases, which are no test of the changes, it grew the metal in 19 of the 24 that did (RPBE in 4, and rev-vdW-DF2 in 2 if every adsorbate crowds every other), and wrongly in 3 of the 11 that didn't. It was off by 78 K (16%; +58 K) in 18 lowest reported temperatures of growth, against 47 K for guessing, and by 267 K (50%; +255 K) in 8 of decomposition, or 126 K (24%; +37 K) with graphite, against 86 K. Temperatures outside 50 to 650 °C count as those ends, and without graphite 9 of the 15 precursors didn't decompose below 650 °C. Most of the processes that grew the metal burn the ligands of Ru, Rh or Ir, and none confirms the model's growth from a chloride, or of a silicide or an aluminide. The model also missed our pass mark on published processes for Co, Cu, Ni, Pt, W and four nitrides, with no silicide or aluminide among them. They were listed beforehand, but the model was then changed after runs on closely related cycles, and a few weren't calculated. In rev-vdW-DF2 it grew the metal in 13 of 15 that did (7 if every adsorbate crowds every other, and 4 in RPBE), though two of those were only a Cu precursor's own decomposition. The count stayed at 13 until more of nitrogen's steps were added, which made it 14, but that came after these results had been seen, so the gain is no test. It grew the metal in just 2 of 12 more that had been set aside as poorer tests. It grew a conducting nitride in 2 of 10 that did, and only from 450 °C. Of 28 that gave an oxide, another nitride or nothing, it wrongly grew the conductor in 11 (4 with that crowding), and nothing in 14. With O₂ or O₃ as the only co-reactant, all 12 processes of Co, Cu, Ni and W really gave oxides, but it gave the metal in 7. It was off by a mean 122 K (23% of the absolute temperature; +89 K with its sign) in 11 lowest reported temperatures of growth, most of all on the nitrides, against 79 K for guessing their median. In 11 temperatures of decomposition, many only bounds and none on Cu or Ni, it was off by 264 K (51%; +264 K), or 135 K (26%; +84 K) with graphite, against 66 K. Those figures count as 650 °C the 2 that didn't grow below that, and the 7 that didn't decompose (1 with graphite)."], "members": [{"member": "Ru(0001)", "note": "None up to 923 K in RPBE. Perhaps lower in rev-vdW-DF2, r²SCAN+rVV10 and optB88-vdW. The precursor's carbon has no sink in the model's main runs, so any that stays shuts the face, and limits the growth by assumption. A lack of deposition by the precursor alone, or a window's upper end, is therefore no sign that it's stable. In the other limit, if its carbon can also become graphite with no barrier, which may be too easy, the precursor alone first goes on depositing at 375 °C in rev-vdW-DF2. Only bare C atoms and chains become graphite, so any other fragments can jam the face, and delay that by over 100 K.", "rev-vdW-DF2": 323.0, "r²SCAN+rVV10": 323.0, "optB88-vdW": 323.0}, {"member": "Ru(10-11)", "note": "None up to 923 K in RPBE. Perhaps lower in rev-vdW-DF2, r²SCAN+rVV10 and optB88-vdW. The precursor's carbon has no sink in the model's main runs, so any that stays shuts the face, and limits the growth by assumption. A lack of deposition by the precursor alone, or a window's upper end, is therefore no sign that it's stable. In the other limit, if its carbon can also become graphite with no barrier, which may be too easy, the precursor alone first goes on depositing at 325 °C in rev-vdW-DF2. Only bare C atoms and chains become graphite, so any other fragments can jam the face, and delay that by over 100 K.", "rev-vdW-DF2": 323.0, "r²SCAN+rVV10": 323.0, "optB88-vdW": 323.0}, {"member": "Ru(10-15)", "note": "Perhaps lower in rev-vdW-DF2, r²SCAN+rVV10, optB88-vdW and RPBE. In the model all sites are alike, and each fragment and top has the best place that was found, so on this face every site can act as the step's edge, and the terraces have no paths of their own. As the precursor lands, a ligand already lets go of much of its hold on the metal, so its binding includes that, and its first barriers aren't those of the whole molecule. Whether a search finds such a form is partly chance, and can make similar precursors' binding differ by over 2 eV. The precursor's carbon has no sink in the model's main runs, so any that stays shuts the face, and limits the growth by assumption. A lack of deposition by the precursor alone, or a window's upper end, is therefore no sign that it's stable. In the other limit, if its carbon can also become graphite with no barrier, which may be too easy, the precursor alone first goes on depositing at 300 °C in rev-vdW-DF2. Only bare C atoms and chains become graphite, so any other fragments can jam the face, and delay that by over 100 K.", "rev-vdW-DF2": 323.0, "r²SCAN+rVV10": 323.0, "optB88-vdW": 323.0, "RPBE": 323.0}], "agreement": {"margin": 25.0, "all methods but RPBE": {"on_each_member's_sign": {"agree": 3, "disagree": 0}, "on_each_pair's_order": {"agree": 0, "disagree": 0, "too_close_to_tell": 3}}, "all methods": {"on_each_member's_sign": {"agree": 3, "disagree": 0}, "on_each_pair's_order": {"agree": 0, "disagree": 0, "too_close_to_tell": 3}}, "r²SCAN+rVV10 against rev-vdW-DF2": {"on_each_member's_sign": {"agree": 3, "disagree": 0}, "on_each_pair's_order": {"agree": 0, "disagree": 0, "too_close_to_tell": 3}, "mean_difference": 0.0, "mean_absolute_difference_as_percent_of_the_mean_size": 0.0, "mean_absolute_difference_in_changes_between_members_as_percent_of_their_mean_size": null}, "optB88-vdW against rev-vdW-DF2": {"on_each_member's_sign": {"agree": 3, "disagree": 0}, "on_each_pair's_order": {"agree": 0, "disagree": 0, "too_close_to_tell": 3}, "mean_difference": 0.0, "mean_absolute_difference_as_percent_of_the_mean_size": 0.0, "mean_absolute_difference_in_changes_between_members_as_percent_of_their_mean_size": null}}}, {"quantity": "the lowest temperature at which the precursor by itself goes on depositing if its carbon can also become graphite with no barrier, in K", "methods_and_checks": ["Our own mean-field simulations of thermal ALD on one face of the film, every 25 °C from 50 to 650 °C, with rate constants from plane-wave DFT: rev-vdW-DF2's structures and vibrations, and each functional's single points. Doses are 10 Pa of the precursor for 2 s and 100 Pa of each co-reactant for 10 s. optB88-vdW is close kin to rev-vdW-DF2, and RPBE has no dispersion, which can give a molecule a false barrier to landing. The model has only the film's own surface and buries free carbon only where a quantity says so, so it can miss the decomposition that ends a real window. It assumes that by-products never return, so that an uphill cycle can run, that a dose of Si or B limits itself, and that just one layer of a compound film can react in a cycle, and mixes freely. It also assumes that H and a co-reactant's own species don't crowd the precursor's, though in DFT's layers they do. Many windows rest on that, so a note gives rev-vdW-DF2's value with shared crowding where it differs. Each cycle has its own list of steps, whose choice can change a carbon-bearing precursor's growth hundreds of times, and decide whether there is any. A full layer can jam, since a step's products need their whole size in it, which can give a false lack of growth. Growth can be very sensitive to those sizes: making one residue 7% smaller cut one cycle's a hundredfold, and giving fragments that differ only in H their own sizes, in place of one, moved some onsets by over 200 K, in several functionals alike. Growth counts as the film's where it's near its composition, the precursor doesn't go on depositing with its residues, and no one foreign solid stays favoured, with over one atom a nm² of its foreign elements on the face, through all the doses (in unlimited growth, the precursor's) of the last cycle, or of most of the last ones where they swing. One usually is after some dose, so a real film may be impure. Growth doesn't count as self-limited where a longer dose of the precursor, or of a co-reactant with Al or Zn, was found to raise the deposit steeply, to several layers. All four functionals put every checked deposition from a halide, a carbonyl or RuO4 too far uphill, by about half of its enthalpy's mean size, so a lack of growth, or etching, may be false even where they agree. This model missed our pass mark against published processes (70% of each outcome right, and temperatures within 50 K, better than guessing their median and 75% in order). So did an earlier version, whose cases guided its changes. It ran at its own doses, on flat faces, and is fitted to no case, but wasn't built blind to any. Growth counted, self-limited or not, at any temperature that the paper tried, unless one foreign solid stayed favoured. The figures are rev-vdW-DF2's. Its new cases are too few for a pass. Of 6 processes that grew the metal, it grew it in 3, but all of those are just old cases with one more dose. In 6 that grew an oxide or a nitride, it grew no metal, but nothing else either. For 7 precursors, its temperatures of decomposition were a mean 219 K from the published ones (42% of the absolute temperature; +162 K with its sign), or 120 K (23%; +40 K) if their carbon can become graphite, against 85 K for guessing their median. Many of the published ones are only upper bounds, and one is disputed. On the old cases, which are no test of the changes, it grew the metal in 19 of the 24 that did (RPBE in 4, and rev-vdW-DF2 in 2 if every adsorbate crowds every other), and wrongly in 3 of the 11 that didn't. It was off by 78 K (16%; +58 K) in 18 lowest reported temperatures of growth, against 47 K for guessing, and by 267 K (50%; +255 K) in 8 of decomposition, or 126 K (24%; +37 K) with graphite, against 86 K. Temperatures outside 50 to 650 °C count as those ends, and without graphite 9 of the 15 precursors didn't decompose below 650 °C. Most of the processes that grew the metal burn the ligands of Ru, Rh or Ir, and none confirms the model's growth from a chloride, or of a silicide or an aluminide. The model also missed our pass mark on published processes for Co, Cu, Ni, Pt, W and four nitrides, with no silicide or aluminide among them. They were listed beforehand, but the model was then changed after runs on closely related cycles, and a few weren't calculated. In rev-vdW-DF2 it grew the metal in 13 of 15 that did (7 if every adsorbate crowds every other, and 4 in RPBE), though two of those were only a Cu precursor's own decomposition. The count stayed at 13 until more of nitrogen's steps were added, which made it 14, but that came after these results had been seen, so the gain is no test. It grew the metal in just 2 of 12 more that had been set aside as poorer tests. It grew a conducting nitride in 2 of 10 that did, and only from 450 °C. Of 28 that gave an oxide, another nitride or nothing, it wrongly grew the conductor in 11 (4 with that crowding), and nothing in 14. With O₂ or O₃ as the only co-reactant, all 12 processes of Co, Cu, Ni and W really gave oxides, but it gave the metal in 7. It was off by a mean 122 K (23% of the absolute temperature; +89 K with its sign) in 11 lowest reported temperatures of growth, most of all on the nitrides, against 79 K for guessing their median. In 11 temperatures of decomposition, many only bounds and none on Cu or Ni, it was off by 264 K (51%; +264 K), or 135 K (26%; +84 K) with graphite, against 66 K. Those figures count as 650 °C the 2 that didn't grow below that, and the 7 that didn't decompose (1 with graphite)."], "members": [{"member": "Ru(0001)", "note": "No temperature can be given in RPBE. With shared crowding, 623 K. The precursor's carbon has no sink in the model's main runs, so any that stays shuts the face, and limits the growth by assumption. A lack of deposition by the precursor alone, or a window's upper end, is therefore no sign that it's stable. In the other limit, if its carbon can also become graphite with no barrier, which may be too easy, the precursor alone first goes on depositing at 375 °C in rev-vdW-DF2. Only bare C atoms and chains become graphite, so any other fragments can jam the face, and delay that by over 100 K.", "rev-vdW-DF2": 648.0, "r²SCAN+rVV10": 673.0, "optB88-vdW": 623.0}, {"member": "Ru(10-11)", "note": "No temperature can be given in RPBE. The precursor's carbon has no sink in the model's main runs, so any that stays shuts the face, and limits the growth by assumption. A lack of deposition by the precursor alone, or a window's upper end, is therefore no sign that it's stable. In the other limit, if its carbon can also become graphite with no barrier, which may be too easy, the precursor alone first goes on depositing at 325 °C in rev-vdW-DF2. Only bare C atoms and chains become graphite, so any other fragments can jam the face, and delay that by over 100 K.", "rev-vdW-DF2": 598.0, "r²SCAN+rVV10": 623.0, "optB88-vdW": 598.0}, {"member": "Ru(10-15)", "note": "In the model all sites are alike, and each fragment and top has the best place that was found, so on this face every site can act as the step's edge, and the terraces have no paths of their own. As the precursor lands, a ligand already lets go of much of its hold on the metal, so its binding includes that, and its first barriers aren't those of the whole molecule. Whether a search finds such a form is partly chance, and can make similar precursors' binding differ by over 2 eV. The precursor's carbon has no sink in the model's main runs, so any that stays shuts the face, and limits the growth by assumption. A lack of deposition by the precursor alone, or a window's upper end, is therefore no sign that it's stable. In the other limit, if its carbon can also become graphite with no barrier, which may be too easy, the precursor alone first goes on depositing at 300 °C in rev-vdW-DF2. Only bare C atoms and chains become graphite, so any other fragments can jam the face, and delay that by over 100 K.", "rev-vdW-DF2": 573.0, "r²SCAN+rVV10": 623.0, "optB88-vdW": 573.0, "RPBE": 573.0}], "agreement": {"margin": 25.0, "all methods but RPBE": {"on_each_member's_sign": {"agree": 3, "disagree": 0}, "on_each_pair's_order": {"agree": 1, "disagree": 0, "too_close_to_tell": 2}}, "all methods": {"on_each_member's_sign": {"agree": 3, "disagree": 0}, "on_each_pair's_order": {"agree": 1, "disagree": 0, "too_close_to_tell": 2}}, "r²SCAN+rVV10 against rev-vdW-DF2": {"on_each_member's_sign": {"agree": 3, "disagree": 0}, "on_each_pair's_order": {"agree": 2, "disagree": 0, "too_close_to_tell": 1}, "mean_difference": 33.3, "mean_absolute_difference_as_percent_of_the_mean_size": 5.5, "mean_absolute_difference_in_changes_between_members_as_percent_of_their_mean_size": 33.3}, "optB88-vdW against rev-vdW-DF2": {"on_each_member's_sign": {"agree": 3, "disagree": 0}, "on_each_pair's_order": {"agree": 1, "disagree": 0, "too_close_to_tell": 2}, "mean_difference": -8.33, "mean_absolute_difference_as_percent_of_the_mean_size": 1.4, "mean_absolute_difference_in_changes_between_members_as_percent_of_their_mean_size": 33.3}}}, {"quantity": "the width of the film's window of self-limited growth up to 400 °C, in K (25 for each temperature in it)", "methods_and_checks": ["Our own mean-field simulations of thermal ALD on one face of the film, every 25 °C from 50 to 650 °C, with rate constants from plane-wave DFT: rev-vdW-DF2's structures and vibrations, and each functional's single points. Doses are 10 Pa of the precursor for 2 s and 100 Pa of each co-reactant for 10 s. optB88-vdW is close kin to rev-vdW-DF2, and RPBE has no dispersion, which can give a molecule a false barrier to landing. The model has only the film's own surface and buries free carbon only where a quantity says so, so it can miss the decomposition that ends a real window. It assumes that by-products never return, so that an uphill cycle can run, that a dose of Si or B limits itself, and that just one layer of a compound film can react in a cycle, and mixes freely. It also assumes that H and a co-reactant's own species don't crowd the precursor's, though in DFT's layers they do. Many windows rest on that, so a note gives rev-vdW-DF2's value with shared crowding where it differs. Each cycle has its own list of steps, whose choice can change a carbon-bearing precursor's growth hundreds of times, and decide whether there is any. A full layer can jam, since a step's products need their whole size in it, which can give a false lack of growth. Growth can be very sensitive to those sizes: making one residue 7% smaller cut one cycle's a hundredfold, and giving fragments that differ only in H their own sizes, in place of one, moved some onsets by over 200 K, in several functionals alike. Growth counts as the film's where it's near its composition, the precursor doesn't go on depositing with its residues, and no one foreign solid stays favoured, with over one atom a nm² of its foreign elements on the face, through all the doses (in unlimited growth, the precursor's) of the last cycle, or of most of the last ones where they swing. One usually is after some dose, so a real film may be impure. Growth doesn't count as self-limited where a longer dose of the precursor, or of a co-reactant with Al or Zn, was found to raise the deposit steeply, to several layers. All four functionals put every checked deposition from a halide, a carbonyl or RuO4 too far uphill, by about half of its enthalpy's mean size, so a lack of growth, or etching, may be false even where they agree. This model missed our pass mark against published processes (70% of each outcome right, and temperatures within 50 K, better than guessing their median and 75% in order). So did an earlier version, whose cases guided its changes. It ran at its own doses, on flat faces, and is fitted to no case, but wasn't built blind to any. Growth counted, self-limited or not, at any temperature that the paper tried, unless one foreign solid stayed favoured. The figures are rev-vdW-DF2's. Its new cases are too few for a pass. Of 6 processes that grew the metal, it grew it in 3, but all of those are just old cases with one more dose. In 6 that grew an oxide or a nitride, it grew no metal, but nothing else either. For 7 precursors, its temperatures of decomposition were a mean 219 K from the published ones (42% of the absolute temperature; +162 K with its sign), or 120 K (23%; +40 K) if their carbon can become graphite, against 85 K for guessing their median. Many of the published ones are only upper bounds, and one is disputed. On the old cases, which are no test of the changes, it grew the metal in 19 of the 24 that did (RPBE in 4, and rev-vdW-DF2 in 2 if every adsorbate crowds every other), and wrongly in 3 of the 11 that didn't. It was off by 78 K (16%; +58 K) in 18 lowest reported temperatures of growth, against 47 K for guessing, and by 267 K (50%; +255 K) in 8 of decomposition, or 126 K (24%; +37 K) with graphite, against 86 K. Temperatures outside 50 to 650 °C count as those ends, and without graphite 9 of the 15 precursors didn't decompose below 650 °C. Most of the processes that grew the metal burn the ligands of Ru, Rh or Ir, and none confirms the model's growth from a chloride, or of a silicide or an aluminide. The model also missed our pass mark on published processes for Co, Cu, Ni, Pt, W and four nitrides, with no silicide or aluminide among them. They were listed beforehand, but the model was then changed after runs on closely related cycles, and a few weren't calculated. In rev-vdW-DF2 it grew the metal in 13 of 15 that did (7 if every adsorbate crowds every other, and 4 in RPBE), though two of those were only a Cu precursor's own decomposition. The count stayed at 13 until more of nitrogen's steps were added, which made it 14, but that came after these results had been seen, so the gain is no test. It grew the metal in just 2 of 12 more that had been set aside as poorer tests. It grew a conducting nitride in 2 of 10 that did, and only from 450 °C. Of 28 that gave an oxide, another nitride or nothing, it wrongly grew the conductor in 11 (4 with that crowding), and nothing in 14. With O₂ or O₃ as the only co-reactant, all 12 processes of Co, Cu, Ni and W really gave oxides, but it gave the metal in 7. It was off by a mean 122 K (23% of the absolute temperature; +89 K with its sign) in 11 lowest reported temperatures of growth, most of all on the nitrides, against 79 K for guessing their median. In 11 temperatures of decomposition, many only bounds and none on Cu or Ni, it was off by 264 K (51%; +264 K), or 135 K (26%; +84 K) with graphite, against 66 K. Those figures count as 650 °C the 2 that didn't grow below that, and the 7 that didn't decompose (1 with graphite)."], "members": [{"member": "Ru(0001)", "note": "With shared crowding, 0 K. The precursor's own deposition leaves 50 K of rev-vdW-DF2's window if its carbon can also become graphite with no barrier. At 375 °C rev-vdW-DF2 favours solid C after RuCp2, by 0.77 eV an atom; and RuO2 after O2, by 0.61 eV an atom. The model keeps such atoms on top, for another dose to remove, so a real film may be less pure, or that solid. The precursor's carbon has no sink in the model's main runs, so any that stays shuts the face, and limits the growth by assumption. A lack of deposition by the precursor alone, or a window's upper end, is therefore no sign that it's stable. In the other limit, if its carbon can also become graphite with no barrier, which may be too easy, the precursor alone first goes on depositing at 375 °C in rev-vdW-DF2. Only bare C atoms and chains become graphite, so any other fragments can jam the face, and delay that by over 100 K. RuO2 leaves as fast as its vapour pressure in the model allows at 500 °C in RPBE. That rate is an upper bound, and the pressure can be several powers of ten off, so any etching, onset or end of growth there is unsure. At 225 °C in optB88-vdW the cycles don't settle, but swing, and their mean is given. Such swings need the model's uniform layer, and may not be real. Up to 400 °C the film is etched as RuO4 in only some functionals (350 to 400 °C in RPBE), so that may be their error.", "rev-vdW-DF2": 100.0, "r²SCAN+rVV10": 75.0, "optB88-vdW": 50.0, "RPBE": 0.0}, {"member": "Ru(10-11)", "note": "With shared crowding, 0 K. The precursor's own deposition leaves 75 K of rev-vdW-DF2's window if its carbon can also become graphite with no barrier. At 325 °C rev-vdW-DF2 favours solid C after RuCp2, by 0.74 eV an atom; and RuO2 after O2, by 0.66 eV an atom. The model keeps such atoms on top, for another dose to remove, so a real film may be less pure, or that solid. The precursor's carbon has no sink in the model's main runs, so any that stays shuts the face, and limits the growth by assumption. A lack of deposition by the precursor alone, or a window's upper end, is therefore no sign that it's stable. In the other limit, if its carbon can also become graphite with no barrier, which may be too easy, the precursor alone first goes on depositing at 325 °C in rev-vdW-DF2. Only bare C atoms and chains become graphite, so any other fragments can jam the face, and delay that by over 100 K. RuO3 leaves as fast as its vapour pressure in the model allows at 625 to 650 °C in r²SCAN+rVV10. That rate is an upper bound, and the pressure can be several powers of ten off, so any etching, onset or end of growth there is unsure. Up to 400 °C the film is etched as RuO4 in only some functionals (325 to 400 °C in RPBE), so that may be their error. Near or below the simulated amounts of O*, DFT's layers rebuild the face or react, so their saturation is unsure, and a real face may go on reacting.", "rev-vdW-DF2": 175.0, "r²SCAN+rVV10": 175.0, "optB88-vdW": 150.0, "RPBE": 0.0}, {"member": "Ru(10-15)", "note": "With shared crowding, 0 K. The precursor's own deposition leaves 125 K of rev-vdW-DF2's window if its carbon can also become graphite with no barrier. At 300 °C rev-vdW-DF2 favours solid C after RuCp2, by 0.05 eV an atom; and RuO2 after O2, by 0.68 eV an atom. The model keeps such atoms on top, for another dose to remove, so a real film may be less pure, or that solid. In the model all sites are alike, and each fragment and top has the best place that was found, so on this face every site can act as the step's edge, and the terraces have no paths of their own. As the precursor lands, a ligand already lets go of much of its hold on the metal, so its binding includes that, and its first barriers aren't those of the whole molecule. Whether a search finds such a form is partly chance, and can make similar precursors' binding differ by over 2 eV. The precursor's carbon has no sink in the model's main runs, so any that stays shuts the face, and limits the growth by assumption. A lack of deposition by the precursor alone, or a window's upper end, is therefore no sign that it's stable. In the other limit, if its carbon can also become graphite with no barrier, which may be too easy, the precursor alone first goes on depositing at 300 °C in rev-vdW-DF2. Only bare C atoms and chains become graphite, so any other fragments can jam the face, and delay that by over 100 K. RuO2 or RuO3 leaves as fast as its vapour pressure in the model allows at 550 to 650 °C in rev-vdW-DF2; 600 to 650 °C in r²SCAN+rVV10; 525 to 650 °C in optB88-vdW; 400 to 575 °C in RPBE. That rate is an upper bound, and the pressure can be several powers of ten off, so any etching, onset or end of growth there is unsure. Up to 400 °C the film is etched as RuO4 in only some functionals (275 to 400 °C in RPBE), so that may be their error. Near or below the simulated amounts of O*, DFT's layers rebuild the face or react, so their saturation is unsure, and a real face may go on reacting.", "rev-vdW-DF2": 250.0, "r²SCAN+rVV10": 200.0, "optB88-vdW": 225.0, "RPBE": 50.0}], "agreement": {"margin": 25.0, "all methods but RPBE": {"on_each_member's_sign": {"agree": 3, "disagree": 0}, "on_each_pair's_order": {"agree": 2, "disagree": 0, "too_close_to_tell": 1}}, "all methods": {"on_each_member's_sign": {"agree": 1, "disagree": 0, "too_close_to_tell": 2}, "on_each_pair's_order": {"agree": 1, "disagree": 0, "too_close_to_tell": 2}}, "r²SCAN+rVV10 against rev-vdW-DF2": {"on_each_member's_sign": {"agree": 3, "disagree": 0}, "on_each_pair's_order": {"agree": 2, "disagree": 0, "too_close_to_tell": 1}, "mean_difference": -25.0, "mean_absolute_difference_as_percent_of_the_mean_size": 14.3, "mean_absolute_difference_in_changes_between_members_as_percent_of_their_mean_size": 33.3}, "optB88-vdW against rev-vdW-DF2": {"on_each_member's_sign": {"agree": 3, "disagree": 0}, "on_each_pair's_order": {"agree": 3, "disagree": 0}, "mean_difference": -33.3, "mean_absolute_difference_as_percent_of_the_mean_size": 19.0, "mean_absolute_difference_in_changes_between_members_as_percent_of_their_mean_size": 16.7}, "RPBE against rev-vdW-DF2": {"on_each_member's_sign": {"agree": 1, "disagree": 0, "too_close_to_tell": 2}, "on_each_pair's_order": {"agree": 2, "disagree": 0, "too_close_to_tell": 1}, "mean_difference": -158.0, "mean_absolute_difference_as_percent_of_the_mean_size": 90.5, "mean_absolute_difference_in_changes_between_members_as_percent_of_their_mean_size": 66.7}}}]}